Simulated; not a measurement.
{"material": "perovskite SrZrO₃ with 2 Ba for Sr in 8 formula units, with its cations in a quasi-random order, stress-free", "wanted": "its energy against competing phases", "series": ["perovskite SrMO₃ with 2 Ba for Sr in 8 formula units, with its cations in a quasi-random order, stress-free: M changes", "perovskite SrZrO₃ with n times 1 Ba for Sr, with its cations in a quasi-random order, stress-free: the share changes", "perovskite SrZrO₃ with 2 M for Sr in 8 formula units, with its cations in a quasi-random order, stress-free: M changes"], "method": "Plane-wave PAW DFT in VASP 6.6.1 (a patched build, r10), at 0 K and without spin, in a neutral periodic cell, Sr₆Ba₂Zr₈O₂₄. It has a cutoff of 600 eV, mostly the GW potentials, a correction for Pulay stress, and 8 k-points, moved a quarter of a step off Γ. Its cations' order is the one in that cell whose pair correlations are nearest to a random alloy's. The learned potential PET-MAD searched for distortions from 34 shaken starts, and PBEsol relaxed its lowest 3 minima and went on from the lowest. As the cell repeats, its added Ba atoms form endless rows of sites under 4 Å apart. Each functional relaxed the atoms and the lattice itself, and went on downhill wherever a vibration at Γ was unstable, alone or with a strain, whose stiffness was taken from the learned potential. So only distortions with this cell's period were tried. Each other phase has its own search and relaxations, in a cell and on a k-mesh of its own. HSE06's energies are for the r²SCAN+rVV10 structures, as PBEsol's on a fine k-mesh plus the hybrid's change from it on a coarse one.", "definitions": "A formula unit is that of the undoped host, SrZrO₃, with its share of any added or missing atoms. Energies have no zero-point or thermal part, and no surfaces. A cell's framework is the bonds of the cations on Zr's sites, up to 1.3 times each one's mean length. The cell counts as its phase while it keeps most of the ideal framework's bonds, gains few others, and keeps roughly its shape, so it may be tilted, distorted, or rebuilt around a dopant. Coordinations are Hoppe's effective ones. Other compounds of these elements, which weren't tried, may lie lower.", "known_errors": ["These energies have no check against measurements for such oxides.", "In four cases, finer k-meshes moved these energies by up to 1.5 meV per formula unit (6% of that difference), and HSE06's by up to 4 meV (1% of that one).", "A doped cell is one arrangement, and not an average over them. So the arrangement, and the cell's shape, can decide the sign of a change, and of a trend with the share.", "The learned potential slightly favours polar forms. Of the first 135 cells that were searched again from another seed, two ended lower, by 1 and 4 meV per formula unit. "], "a_formula_unit_could_split_into": {"perovskite SrZrO₃": 0.75, "perovskite BaZrO₃": 0.25}, "its energy over the compounds into which it could split, in meV per formula unit": {"r²SCAN+rVV10": 46.5, "PBEsol": 38.6, "LDA": 42.6, "HSE06": 41.5, "methods_agree_on_the_sign": "yes"}, "each_phase_in_r²SCAN+rVV10": {"perovskite": {"space_group": "P2_1/m", "a_b_c_A": [4.122, 4.137, 4.118], "volume_per_formula_unit_A3": 70.22, "mean_bond_A_and_coordination": {"Ba": [2.844, 9.6], "Sr": [2.719, 8.4], "Zr": [2.097, 6.0]}, "framework's_bonds": {"ideal": 48, "lost": 0, "new": 0}, "largest_shift_from_an_ideal_site_A": 0.45, "HSE06_gap_eV": 5.15}, "perovskite SrZrO₃": {"space_group": "Pnma", "a_b_c_A": [4.103, 4.103, 4.095], "volume_per_formula_unit_A3": 68.93, "mean_bond_A_and_coordination": {"Sr": [2.671, 7.8], "Zr": [2.097, 6.0]}, "framework's_bonds": {"ideal": 24, "lost": 0, "new": 0}, "largest_shift_from_an_ideal_site_A": 0.45, "HSE06_gap_eV": 5.35}, "perovskite BaZrO₃": {"space_group": "I4/mcm", "a_b_c_A": [4.192, 4.197, 4.192], "volume_per_formula_unit_A3": 73.77, "mean_bond_A_and_coordination": {"Ba": [2.96, 11.9], "Zr": [2.098, 6.0]}, "framework's_bonds": {"ideal": 24, "lost": 0, "new": 0}, "largest_shift_from_an_ideal_site_A": 0.1, "HSE06_gap_eV": 4.75}}, "run_times": ["a search with the learned potential PET-MAD, 3 runs (20 to 40 atoms): 70 to 130 s each on 16 vCPUs (AMD EPYC, Intel Xeon).", "PBEsol permittivity and Born charges by perturbation theory in Quantum ESPRESSO (40 atoms): 1,853 s on 32 vCPUs (Intel Xeon).", "PBEsol forces on displaced atoms in Quantum ESPRESSO, 3 runs (40 atoms): 408 to 549 s each on 32 vCPUs (AMD EPYC)."]}